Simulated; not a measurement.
{"material": "F-43m ZnS(110) on C2/m As₂Te₃(100)", "family": "junctions of semiconductors and insulators", "design": {"substrate": "As2Te3", "film": "ZnS", "fit": 1}, "method": "One abrupt interface between two stoichiometric slabs in vacuum, at 0 K, with the film strained to the substrate. Indices are on the axes of each space group's standard setting. Each crystal was relaxed beforehand in r²SCAN+rVV10 in VASP. The learned potential PET-MAD ranked its faces and endings, and with D3 chose the arrangement, and but for magnetic metals and some other magnets set the film's thinning and inner displacements and each slab's far face, which DFT holds as they are. r²SCAN+rVV10 in our DFT code (PAW, 480 eV, dipole correction) relaxed up to 6 Å on each side of the interface, and the same atoms of each slab alone, for up to three pairs of endings. The values are those of the pair with the highest work of separation less the cost of its two cuts, which is the potential's less what the bare slabs gain in DFT. Band edges are those of the unstrained bulk crystals in HSE06, plus any spin–orbit shift from r²SCAN in VASP, lined up by the atoms' potentials in each slab's middle, and followed to the interface along any field there.", "check_against_measurements": {"summary": "The valence offsets were compared with published measurements on 103 pairs, whatever face was measured, and the conduction offsets on 40, many of them derived from measured gaps. They were 0.91 and 0.93 eV off (root mean square). Half of the valence offsets were within 0.38 eV, but 19 missed by over 1 eV, and the worst by 3.9 eV. Sorted afterwards, those with a face that is said to be made neutral by a partly filled plane, or with a warning of a field, did no better than predicting no change, and those with a gap of over 6 eV were about 1.2 eV off. The work and the dipole are unchecked. About a fifth of the library was added after this comparison: most of its magnets, ordered alloys and semimetals, every crystal of over 24 atoms, and those with Pr, Nd or a noble gas.", "properties": {"valence offset": {"bar": "missed, with a mean error in a change of 0.92 eV, against a bar of 0.35 and 1.76 for predicting no change", "least_change_taken_as_resolved": "0.95 eV"}, "conduction offset": {"bar": "missed, with a mean error in a change of 0.70 eV, against a bar of 0.35 and 1.42 for predicting no change", "least_change_taken_as_resolved": "0.95 eV"}}}, "known_limit": "Our DFT code often warns that a k-mesh, which is shifted off Γ, lacks the crystal's symmetry. For 107 bulk crystals with that warning, the HSE06 gaps were within 0.1 eV of VASP's. Its effect on the slabs is untested.", "warnings": ["Spin–orbit coupling may close or invert As₂Te₃'s gap, which these edges don't allow for, so they may be out by a few tenths of an eV.", "Nothing tests how far the two crystals would react in time, or whether this interface could be grown. Other faces, endings or oxygen contents can give very different values."], "substrate": {"formula": "As2Te3", "space_group": "C2/m", "lattice_lengths_A": [14.653, 4.022, 10.022], "face": "(100)", "cells_in_the_ending": 1, "outer_planes_before_relaxing": "Te, AsTe at 1.3 Å, AsTe at 2.6 Å", "on_the_relaxed_bare_face": "each element's outermost atom lies at a depth of 0.0 Å for Te and 1.2 Å for As", "hse06_gap_eV": 0.67, "r2scan_rvv10_gap_without_spin_orbit_coupling_eV": 0.57, "spin_orbit_coupling_included": true, "bare_ionisation_energy_eV": 4.88, "bare_electron_affinity_eV": 4.22}, "film": {"formula": "ZnS", "space_group": "F-43m", "lattice_lengths_A": [5.37, 5.37, 5.37], "face": "(110)", "cells_in_the_ending": 1, "outer_planes_before_relaxing": "ZnS, ZnS at 1.9 Å", "on_the_relaxed_bare_face": "each element's outermost atom lies at a depth of 0.0 Å for S and 0.6 Å for Zn", "note": "The lattice lengths are the unstrained crystal's, and the bare levels the strained film's.", "hse06_gap_eV": 3.4, "r2scan_rvv10_gap_without_spin_orbit_coupling_eV": 2.7, "spin_orbit_coupling_included": true, "bare_ionisation_energy_eV": 6.78, "bare_electron_affinity_eV": 3.38}, "fit": "6 cells of ZnS(110) on 3 of As₂Te₃(100), with [001] along [011], in 120.9 Å² and 240 atoms; the film is strained by +3.6% and −4.6% in the plane and +0.4% along its normal", "values": {"valence_offset_eV": -1.27, "conduction_offset_eV": 1.47, "work_of_separation_J_per_m2": 0.23, "shortest_distance_across_A": 2.79, "interface_dipole_eV": 0.63, "alignment": "straddling (type I), with the lower conduction edge in As₂Te₃ and the higher valence edge in As₂Te₃"}, "standard_errors": {}, "definitions": {"valence_offset_eV": "The film's valence edge less the substrate's.", "conduction_offset_eV": "The film's conduction edge less the substrate's.", "work_of_separation_J_per_m2": "The energy to part the interface into two relaxed slabs, with the film still strained.", "shortest_distance_across_A": "The shortest distance between an atom of the substrate and one of the film.", "interface_dipole_eV": "How far joining raises the film's levels against the substrate's, from where a common vacuum level puts them."}, "search": ["the learned potential PET-MAD, with D3's dispersion, relaxed 32 placings, and has a work of separation of 0.25 J/m² for this one", "As₂Te₃ ends, before relaxing and in one cell of its face, in Te, AsTe at 1.3 Å, AsTe at 2.6 Å", "ZnS ends, before relaxing and in one cell of its face, in ZnS, ZnS at 1.9 Å"], "other_endings": [], "bonding": "shortest distance across 2.79 Å (Zn–Te, the film's atom first); contacts within 1.17 times their covalent radii and 0.7 Å of both atoms' shortest: Zn–Te 0.8 per nm² at 2.79 Å", "structure": {"cell_A": [[4.022, 10.022, 0.0], [-12.065, 0.0, 0.0], [0.0, 0.0, 61.44]], "symbols": "Te As Te As Te Te As Te As Te Te As Te As Te Te As Te As Te Te As Te As Te Te As Te As Te Te As Te As Te Te As Te As Te Te As Te As Te Te As Te As Te Te As Te As Te Te As Te As Te Te As Te As Te Te As Te As Te Te As Te As Te Te As Te As Te Te As Te As Te Te As Te As Te Te As Te As Te Te As Te As Te Te As Te As Te Te As Te As Te Te As Te As Te Te As Te As Te Zn S Zn S Zn S Zn S Zn S Zn S Zn S Zn S Zn S Zn S Zn S Zn S Zn S Zn S Zn S Zn S Zn S Zn S Zn S Zn S Zn S Zn S Zn S Zn S Zn S Zn S Zn S Zn S Zn S Zn S Zn S Zn S Zn S Zn S Zn S Zn S Zn S Zn S Zn S Zn S Zn S Zn S Zn S Zn S Zn S Zn S Zn S Zn S Zn S Zn S Zn S Zn S Zn S Zn S Zn S Zn S Zn S Zn S Zn S Zn S", "substrate_atoms": 120, "positions_from_the_learned_potential_A": [[-6.03, 5.13, 6.79], [-8.04, 6.5, 7.99], [-4.03, 1.83, 8.2], [-6.04, 3.48, 9.33], [-6.04, 8.78, 9.63], [-4.02, 5.36, 10.35], [-8.05, 0.61, 10.66], [-6.04, 2.27, 11.78], [-6.03, 7.55, 11.96], [-8.04, 8.96, 13.16], [-4.02, 4.61, 14.16], [-6.03, 6.02, 15.36], [-6.03, 1.3, 15.54], [-4.02, 2.95, 16.65], [-4.02, 8.18, 16.92], [-6.03, 4.8, 17.7], [-6.03, 0.01, 17.97], [-4.02, 1.66, 19.08], [-4.02, 6.96, 19.26], [-6.03, 8.37, 20.47], [-6.03, 4.02, 21.46], [-8.04, 5.43, 22.67], [-4.02, 0.71, 22.84], [-6.03, 2.36, 23.95], [-6.03, 7.59, 24.22], [-4.02, 4.21, 25.01], [-8.04, 9.44, 25.28], [-6.03, 1.07, 26.39], [-6.03, 6.37, 26.56], [-8.04, 7.78, 27.77], [-4.02, 3.43, 28.76], [-6.03, 4.8, 29.97], [-6.06, 0.12, 30.09], [-4.01, 1.79, 31.31], [-3.97, 7.03, 31.52], [-5.97, 3.58, 32.31], [-6.04, 8.88, 32.52], [-4.04, 0.55, 33.73], [-3.94, 5.94, 33.91], [-5.96, 7.39, 34.84], [-2.01, 5.13, 6.79], [-4.02, 6.5, 7.99], [-0.01, 1.83, 8.2], [-2.02, 3.48, 9.33], [-2.02, 8.78, 9.63], [-0.0, 5.36, 10.35], [-4.03, 0.61, 10.66], [-2.02, 2.27, 11.78], [-2.01, 7.55, 11.96], [-4.02, 8.96, 13.16], [-0.0, 4.61, 14.16], [-2.01, 6.02, 15.36], [-2.01, 1.3, 15.54], [-0.0, 2.95, 16.65], [-0.0, 8.18, 16.92], [-2.01, 4.8, 17.7], [-2.01, 0.01, 17.97], [-0.0, 1.66, 19.08], [-0.0, 6.96, 19.26], [-2.01, 8.37, 20.47], [-2.01, 4.02, 21.46], [-4.02, 5.43, 22.67], [-0.0, 0.71, 22.84], [-2.01, 2.36, 23.95], [-2.01, 7.59, 24.22], [-0.0, 4.21, 25.01], [-4.02, 9.44, 25.28], [-2.01, 1.07, 26.39], [-2.01, 6.37, 26.56], [-4.02, 7.78, 27.77], [-0.0, 3.43, 28.76], [-2.01, 4.8, 29.99], [2.04, 10.01, 30.25], [0.03, 1.73, 31.28], [0.0, 6.97, 31.61], [-2.04, 3.53, 32.31], [-2.02, 8.96, 32.5], [0.05, 0.49, 33.74], [-0.16, 5.75, 33.94], [-1.96, 7.43, 35.1], [2.01, 5.13, 6.79], [-0.0, 6.5, 7.99], [-8.05, 1.83, 8.2], [-10.06, 3.48, 9.33], [2.0, 8.78, 9.63], [-8.05, 5.36, 10.35], [-0.01, 0.61, 10.66], [-10.06, 2.27, 11.78], [2.01, 7.55, 11.96], [0.0, 8.96, 13.16], [-8.04, 4.61, 14.16], [2.01, 6.02, 15.36], [-10.05, 1.3, 15.54], [-8.04, 2.95, 16.65], [-8.04, 8.18, 16.92], [-10.05, 4.8, 17.7], [-10.05, 0.01, 17.97], [-8.04, 1.66, 19.08], [-8.04, 6.96, 19.26], [2.01, 8.37, 20.47], [-10.05, 4.02, 21.46], [0.0, 5.43, 22.67], [-8.04, 0.71, 22.84], [-10.05, 2.36, 23.95], [2.01, 7.59, 24.22], [-8.04, 4.21, 25.01], [0.0, 9.44, 25.28], [-10.05, 1.07, 26.39], [2.01, 6.37, 26.56], [0.0, 7.78, 27.77], [-8.04, 3.43, 28.76], [-10.06, 4.81, 29.99], [-10.05, 0.2, 30.01], [-8.09, 1.73, 31.23], [-8.09, 6.93, 31.63], [-10.06, 3.6, 32.34], [1.99, 8.86, 32.64], [-8.08, 0.5, 33.69], [-7.97, 5.68, 33.93], [1.93, 6.62, 35.34], [-3.03, 9.4, 54.08], [-1.83, 7.6, 54.65], [-7.61, 3.1, 52.7], [-6.52, 1.01, 52.59], [-2.92, 9.76, 50.69], [-5.18, 9.35, 50.73], [-2.25, 6.43, 48.81], [-6.52, 1.01, 48.81], [-2.92, 9.77, 46.9], [-1.83, 7.69, 46.9], [-7.61, 3.09, 45.0], [-6.52, 1.01, 45.0], [-2.92, 9.77, 43.09], [-5.18, 9.36, 43.09], [-7.62, 3.04, 41.23], [-6.51, 0.98, 41.16], [-2.91, 9.76, 39.19], [-5.18, 9.4, 39.26], [-7.74, 2.75, 37.78], [-6.53, 0.94, 37.23], [-5.04, 4.39, 54.08], [-3.84, 2.59, 54.65], [-5.6, 8.11, 52.7], [-4.51, 6.02, 52.59], [-4.93, 4.74, 50.69], [-7.19, 4.33, 50.73], [-4.26, 1.42, 48.81], [-4.51, 6.02, 48.81], [-4.93, 4.76, 46.9], [-3.84, 2.68, 46.9], [-5.6, 8.1, 45.0], [-4.51, 6.02, 45.0], [-4.93, 4.76, 43.09], [-7.19, 4.35, 43.09], [-5.59, 8.12, 41.19], [-4.51, 6.04, 41.21], [-4.94, 4.7, 39.35], [-7.21, 4.33, 39.33], [-5.68, 7.71, 37.83], [-4.55, 5.81, 37.41], [0.32, 7.73, 54.08], [1.52, 5.93, 54.65], [-4.26, 1.43, 52.7], [0.85, 9.36, 52.59], [0.43, 8.09, 50.69], [-1.83, 7.67, 50.73], [1.1, 4.76, 48.81], [0.85, 9.36, 48.81], [0.43, 8.1, 46.9], [1.53, 6.02, 46.9], [-4.26, 1.42, 45.0], [0.85, 9.36, 45.0], [0.43, 8.1, 43.09], [-1.83, 7.69, 43.09], [-4.24, 1.38, 41.23], [0.86, 9.33, 41.16], [0.41, 8.09, 39.21], [-1.85, 7.67, 39.24], [-4.39, 1.12, 37.85], [0.82, 9.33, 37.27], [-1.69, 2.72, 54.08], [-0.49, 0.92, 54.65], [-2.25, 6.44, 52.7], [-1.16, 4.35, 52.59], [-1.58, 3.07, 50.69], [-3.84, 2.66, 50.73], [3.11, 9.77, 48.81], [-1.16, 4.35, 48.81], [-1.58, 3.09, 46.9], [-0.49, 1.01, 46.9], [-2.25, 6.43, 45.0], [-1.16, 4.35, 45.0], [-1.58, 3.09, 43.09], [-3.84, 2.68, 43.09], [-2.24, 6.43, 41.19], [-1.17, 4.35, 41.17], [-1.53, 3.18, 39.16], [-3.79, 2.68, 39.35], [-2.3, 6.16, 37.53], [-1.13, 4.24, 37.17], [-8.39, 6.06, 54.08], [-7.2, 4.26, 54.65], [3.11, 9.78, 52.7], [-7.86, 7.69, 52.59], [-8.28, 6.41, 50.69], [1.52, 6.0, 50.73], [-7.61, 3.09, 48.81], [-7.86, 7.69, 48.81], [-8.28, 6.43, 46.9], [-7.19, 4.35, 46.9], [3.11, 9.77, 45.0], [-7.86, 7.69, 45.0], [-8.28, 6.43, 43.09], [1.53, 6.02, 43.09], [3.12, 9.77, 41.21], [-7.85, 7.69, 41.2], [-8.35, 6.39, 39.34], [1.47, 5.99, 39.27], [2.95, 9.5, 37.89], [-7.92, 7.66, 37.46], [-10.4, 1.05, 54.08], [-5.18, 9.27, 54.65], [1.1, 4.77, 52.7], [-9.87, 2.68, 52.59], [-10.29, 1.4, 50.69], [-0.49, 0.99, 50.73], [-5.6, 8.1, 48.81], [-9.87, 2.68, 48.81], [-10.29, 1.42, 46.9], [-5.18, 9.36, 46.9], [1.1, 4.76, 45.0], [-9.87, 2.68, 45.0], [-10.29, 1.42, 43.09], [-0.49, 1.01, 43.09], [1.09, 4.74, 41.2], [-9.88, 2.66, 41.15], [-10.28, 1.51, 39.12], [-0.47, 1.07, 39.33], [1.11, 4.66, 37.38], [-9.87, 2.65, 37.14]], "relaxed_positions_A": [[-6.03, 5.13, 6.79], [-8.04, 6.5, 7.99], [-4.03, 1.83, 8.2], [-6.04, 3.48, 9.33], [-6.04, 8.78, 9.63], [-4.02, 5.36, 10.35], [-8.05, 0.61, 10.66], [-6.04, 2.27, 11.78], [-6.03, 7.55, 11.96], [-8.04, 8.96, 13.16], [-4.02, 4.61, 14.16], [-6.03, 6.02, 15.36], [-6.03, 1.3, 15.54], [-4.02, 2.95, 16.65], [-4.02, 8.18, 16.92], [-6.03, 4.8, 17.7], [-6.03, 0.01, 17.97], [-4.02, 1.66, 19.08], [-4.02, 6.96, 19.26], [-6.03, 8.37, 20.47], [-6.03, 4.02, 21.46], [-8.04, 5.43, 22.67], [-4.02, 0.71, 22.84], [-6.03, 2.36, 23.95], [-6.03, 7.59, 24.22], [-4.02, 4.21, 25.01], [-8.04, 9.44, 25.28], [-6.03, 1.07, 26.39], [-6.03, 6.37, 26.56], [-8.04, 7.78, 27.77], [-4.02, 3.43, 28.76], [-6.03, 4.82, 29.98], [-6.04, 0.14, 30.06], [-4.03, 1.81, 31.26], [-3.99, 7.0, 31.46], [-6.01, 3.56, 32.3], [-6.03, 8.84, 32.48], [-4.05, 0.52, 33.68], [-3.97, 5.88, 33.83], [-6.0, 7.33, 34.8], [-2.01, 5.13, 6.79], [-4.02, 6.5, 7.99], [-0.01, 1.83, 8.2], [-2.02, 3.48, 9.33], [-2.02, 8.78, 9.63], [-0.0, 5.36, 10.35], [-4.03, 0.61, 10.66], [-2.02, 2.27, 11.78], [-2.01, 7.55, 11.96], [-4.02, 8.96, 13.16], [0.0, 4.61, 14.16], [-2.01, 6.02, 15.36], [-2.01, 1.3, 15.54], [0.0, 2.95, 16.65], [0.0, 8.18, 16.92], [-2.01, 4.8, 17.7], [-2.01, 0.01, 17.97], [0.0, 1.66, 19.08], [0.0, 6.96, 19.26], [-2.01, 8.37, 20.47], [-2.01, 4.02, 21.46], [-4.02, 5.43, 22.67], [0.0, 0.71, 22.84], [-2.01, 2.36, 23.95], [-2.01, 7.59, 24.22], [0.0, 4.21, 25.01], [-4.02, 9.44, 25.28], [-2.01, 1.07, 26.39], [-2.01, 6.37, 26.56], [-4.02, 7.78, 27.77], [0.0, 3.43, 28.76], [-2.0, 4.83, 30.01], [2.02, 10.04, 30.21], [0.03, 1.73, 31.21], [-0.0, 6.94, 31.52], [-2.03, 3.54, 32.3], [-2.02, 8.93, 32.45], [0.04, 0.44, 33.68], [-0.1, 5.71, 33.83], [-1.97, 7.34, 35.01], [2.01, 5.13, 6.79], [-0.0, 6.5, 7.99], [-8.05, 1.83, 8.2], [-10.06, 3.48, 9.33], [2.0, 8.78, 9.63], [-8.05, 5.36, 10.35], [-0.01, 0.61, 10.66], [-10.06, 2.27, 11.78], [2.01, 7.55, 11.96], [0.0, 8.96, 13.16], [-8.04, 4.61, 14.16], [2.01, 6.02, 15.36], [-10.05, 1.3, 15.54], [-8.04, 2.95, 16.65], [-8.04, 8.18, 16.92], [-10.05, 4.8, 17.7], [-10.05, 0.01, 17.97], [-8.04, 1.66, 19.08], [-8.04, 6.96, 19.26], [2.01, 8.37, 20.47], [-10.05, 4.02, 21.46], [0.0, 5.43, 22.67], [-8.04, 0.71, 22.84], [-10.05, 2.36, 23.95], [2.01, 7.59, 24.22], [-8.04, 4.21, 25.01], [0.0, 9.44, 25.28], [-10.05, 1.07, 26.39], [2.01, 6.37, 26.56], [0.0, 7.78, 27.77], [-8.04, 3.43, 28.76], [-10.06, 4.83, 30.0], [-10.07, 0.19, 29.99], [-8.09, 1.73, 31.18], [-8.09, 6.91, 31.52], [-10.06, 3.55, 32.33], [1.99, 8.89, 32.61], [-8.08, 0.44, 33.64], [-8.03, 5.64, 33.81], [1.95, 6.7, 35.23], [-3.02, 9.4, 54.09], [-1.83, 7.6, 54.66], [-7.61, 3.1, 52.71], [-6.51, 1.02, 52.6], [-2.91, 9.76, 50.7], [-5.17, 9.35, 50.74], [-2.24, 6.43, 48.82], [-6.51, 1.02, 48.82], [-2.91, 9.77, 46.91], [-1.82, 7.7, 46.91], [-7.61, 3.09, 45.01], [-6.51, 1.02, 45.01], [-2.91, 9.77, 43.1], [-5.17, 9.37, 43.1], [-7.61, 3.04, 41.24], [-6.5, 0.98, 41.17], [-2.89, 9.76, 39.19], [-5.16, 9.41, 39.29], [-7.72, 2.76, 37.79], [-6.52, 0.94, 37.22], [-5.03, 4.39, 54.09], [-3.84, 2.59, 54.66], [-5.59, 8.12, 52.71], [-4.5, 6.03, 52.6], [-4.92, 4.75, 50.7], [-7.18, 4.34, 50.74], [-4.25, 1.42, 48.82], [-4.5, 6.03, 48.82], [-4.92, 4.76, 46.91], [-3.83, 2.69, 46.91], [-5.59, 8.1, 45.01], [-4.5, 6.03, 45.01], [-4.92, 4.76, 43.1], [-7.18, 4.36, 43.1], [-5.59, 8.12, 41.2], [-4.5, 6.04, 41.22], [-4.92, 4.71, 39.36], [-7.19, 4.33, 39.34], [-5.67, 7.71, 37.87], [-4.54, 5.82, 37.42], [0.33, 7.73, 54.09], [1.53, 5.93, 54.66], [-4.25, 1.43, 52.71], [0.86, 9.37, 52.6], [0.44, 8.09, 50.7], [-1.82, 7.68, 50.74], [1.11, 4.76, 48.82], [0.86, 9.37, 48.82], [0.44, 8.1, 46.91], [1.53, 6.03, 46.91], [-4.25, 1.42, 45.01], [0.86, 9.37, 45.01], [0.44, 8.1, 43.1], [-1.82, 7.7, 43.1], [-4.23, 1.38, 41.24], [0.87, 9.33, 41.17], [0.42, 8.09, 39.21], [-1.84, 7.67, 39.24], [-4.38, 1.12, 37.84], [0.82, 9.33, 37.27], [-1.68, 2.72, 54.09], [-0.49, 0.92, 54.66], [-2.24, 6.44, 52.71], [-1.15, 4.36, 52.6], [-1.57, 3.08, 50.7], [-3.83, 2.67, 50.74], [3.12, 9.77, 48.82], [-1.15, 4.36, 48.82], [-1.57, 3.09, 46.91], [-0.48, 1.02, 46.91], [-2.24, 6.43, 45.01], [-1.15, 4.36, 45.01], [-1.57, 3.09, 43.1], [-3.83, 2.69, 43.1], [-2.23, 6.44, 41.19], [-1.16, 4.35, 41.18], [-1.52, 3.18, 39.17], [-3.78, 2.68, 39.35], [-2.28, 6.16, 37.52], [-1.12, 4.23, 37.18], [-8.38, 6.06, 54.09], [-7.19, 4.26, 54.66], [3.12, 9.79, 52.71], [-7.85, 7.7, 52.6], [-8.27, 6.42, 50.7], [1.53, 6.01, 50.74], [-7.61, 3.09, 48.82], [-7.85, 7.7, 48.82], [-8.28, 6.43, 46.91], [-7.18, 4.36, 46.91], [3.12, 9.77, 45.01], [-7.85, 7.7, 45.01], [-8.28, 6.43, 43.1], [1.53, 6.03, 43.1], [3.13, 9.77, 41.22], [-7.85, 7.7, 41.21], [-8.33, 6.39, 39.33], [1.49, 6.0, 39.28], [2.97, 9.5, 37.88], [-7.9, 7.66, 37.46], [-10.39, 1.05, 54.09], [-5.18, 9.27, 54.66], [1.11, 4.77, 52.71], [-9.86, 2.69, 52.6], [-10.28, 1.41, 50.7], [-0.48, 1.0, 50.74], [-5.59, 8.1, 48.82], [-9.86, 2.69, 48.82], [-10.29, 1.42, 46.91], [-5.17, 9.37, 46.91], [1.11, 4.76, 45.01], [-9.86, 2.69, 45.01], [-10.29, 1.42, 43.1], [-0.48, 1.02, 43.1], [1.1, 4.74, 41.21], [-9.87, 2.66, 41.16], [-10.27, 1.5, 39.13], [-0.46, 1.08, 39.34], [1.11, 4.62, 37.46], [-9.85, 2.64, 37.15]], "largest_force_eV_per_A": 0.02}, "run_times": ["structure search with the learned potential PET-MAD and D3 (240 atoms): 414 s on 16 vCPUs (AMD EPYC).", "r²SCAN+rVV10 potentials and edges of a bulk crystal in our DFT code, 2 runs (2 to 10 atoms): 4 to 6 s each on 16 vCPUs (AMD EPYC).", "HSE06 band edges of a bulk crystal in our DFT code, 2 runs (2 to 10 atoms): 9 to 19 s each on 16 vCPUs (AMD EPYC, Intel Xeon).", "r²SCAN+rVV10 relaxation of a slab in our DFT code, 3 runs (120 to 240 atoms): 63 to 922 s each on 16 vCPUs (AMD EPYC, Intel Xeon).", "r²SCAN+rVV10 single point of a slab in our DFT code, 3 runs (120 to 240 atoms): 59 to 364 s each on 16 vCPUs (AMD EPYC, Intel Xeon)."]}